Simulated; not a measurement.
{"material": "Pm-3n Nb₃Sn(111) on Pmn2₁ Ag₃PS₄(010)", "family": "metals on semiconductors and insulators", "design": {"substrate": "Ag3PS4", "film": "Nb3Sn", "fit": 1}, "method": "One abrupt interface between two stoichiometric slabs in vacuum, at 0 K, with the film strained to the substrate. Indices are on the axes of each space group's standard setting. Each crystal was relaxed beforehand in r²SCAN+rVV10 in VASP. The learned potential PET-MAD ranked its faces and endings, and with D3 chose the arrangement, and but for magnetic metals and some other magnets set the film's thinning and inner displacements and each slab's far face, which DFT holds as they are. r²SCAN+rVV10 in our DFT code (PAW, 480 eV, dipole correction) relaxed up to 6 Å on each side of the interface, and the same atoms of each slab alone, for up to three pairs of endings. The values are those of the pair with the highest work of separation less the cost of its two cuts, which is the potential's less what the bare slabs gain in DFT. Band edges are those of the unstrained bulk crystals in HSE06, plus any spin–orbit shift from r²SCAN in VASP, lined up by the atoms' potentials in each slab's middle, and followed to the interface along any field there.", "check_against_measurements": {"summary": "The barriers were compared with published measurements on 249 pairs, whatever face was measured and with a pair's two barriers related by its measured gap, and were 0.45 eV off for electrons and 0.53 for holes (root mean square), with the largest misses on wide gaps. Their differences between two substrates under one metal beat predicting none, though for electrons only narrowly without the gaps of over 5 eV, but those between two metals on one substrate didn't: they were 0.44 eV off against 0.38, though 70% of those measured at 0.2 eV or more had the right sign. The works were compared with those of 62 pairs, mostly from liquid drops on ceramics or glass and then raised by 28% (the median by which the solid metals' calculated surface energies exceed their liquids' measured surface tensions), and were 0.76 J/m² too high on average, most of all on nitrides, SiC and diamond, and their differences were worse than predicting none (1.04 against 0.54 J/m²). The dipole is unchecked. Where two metals' barriers were calculated to differ by 0.65 eV or more, the measured difference was typically a third of that, so a ranking of metals is the calculation's, and may not hold in real contacts. The 25 electron barriers that were calculated at 0.6 eV or less, with 1.5 eV or more for holes, were 0.5 eV too low on average. About a fifth of the library was added after this comparison: most of its magnets, ordered alloys and semimetals, every crystal of over 24 atoms, and those with Pr, Nd or a noble gas. Eleven electron barriers with those metals, seven of them Cr's, were then 0.77 eV off, or 0.43 without Cr on BN, which was 2.2 eV too low. Three more were stopped unfinished.", "properties": {"electron barrier": {"bar": "missed, with an error in a change of substrate of 0.63 eV, against a bar of 0.40 and 1.31 for predicting no change", "least_change_taken_as_resolved": "0.65 eV"}, "hole barrier": {"bar": "missed, with an error in a change of substrate of 0.80 eV, against a bar of 0.40 and 1.71 for predicting no change", "least_change_taken_as_resolved": "0.8 eV"}}, "failed": {"a barrier's change between two metals on one substrate": "an error of 0.44 eV, against a bar of 0.40 and 0.38 for predicting no change", "work of separation": "an error in a change of 1.04 J/m², against a bar of 0.45 and 0.54 for predicting no change"}}, "known_limit": "Against measurements of liquid metals on crystals with a gap, this method's works of separation did worse than predicting no change. They are those of ideal, clean faces, and can be many times the measured ones, above all on diamond, SiC and nitrides.", "warnings": ["Nothing tests how far the two crystals would react in time, or whether this interface could be grown. Other faces, endings or oxygen contents can give very different values."], "caution": "Some of these results are doubtful; see the notes after them.", "substrate": {"formula": "Ag3PS4", "space_group": "Pmn2_1", "lattice_lengths_A": [7.557, 6.855, 6.489], "face": "(010)", "cells_in_the_ending": 1, "outer_planes_before_relaxing": "S₂, Ag₂ at 0.3 Å, PS at 1.0 Å, Ag at 1.4 Å", "on_the_relaxed_bare_face": "each element's outermost atom lies at a depth of 0.0 Å for S, 1.0 Å for Ag and 1.0 Å for P", "hse06_gap_eV": 2.3, "r2scan_rvv10_gap_without_spin_orbit_coupling_eV": 1.55, "spin_orbit_coupling_included": true, "bare_ionisation_energy_eV": 6.17, "bare_electron_affinity_eV": 3.88}, "film": {"formula": "Nb3Sn", "space_group": "Pm-3n", "lattice_lengths_A": [5.291, 5.291, 5.291], "face": "(111)", "cells_in_the_ending": 1, "outer_planes_before_relaxing": "Nb₃, Sn at 0.8 Å, Nb₃ at 1.5 Å, Sn at 2.3 Å", "on_the_relaxed_bare_face": "each element's outermost atom lies at a depth of 0.0 Å for Nb and 0.5 Å for Sn", "note": "The lattice lengths are the unstrained crystal's, and the bare levels the strained film's.", "bare_work_function_eV": 3.76}, "fit": "2 cells of Nb₃Sn(111) on 2 of Ag₃PS₄(010), with [10-1] along [100], in 98.1 Å² and 192 atoms; the film is strained by +1.0% and +0.1% in the plane and −0.5% along its normal", "values": {"electron_barrier_eV": 1.17, "hole_barrier_eV": 1.13, "work_of_separation_J_per_m2": 2.9, "shortest_distance_across_A": 2.39, "interface_dipole_eV": -1.29}, "standard_errors": {}, "definitions": {"electron_barrier_eV": "The substrate's conduction edge less the Fermi level.", "hole_barrier_eV": "The Fermi level less the substrate's valence edge.", "work_of_separation_J_per_m2": "The energy to part the interface into two relaxed slabs, with the film still strained.", "shortest_distance_across_A": "The shortest distance between an atom of the substrate and one of the film.", "interface_dipole_eV": "How far joining raises the film's levels against the substrate's, from where a common vacuum level puts them."}, "search": ["the learned potential PET-MAD, with D3's dispersion, relaxed 32 placings of 2 pairs of endings, and has a work of separation of 2.96 J/m² for this one", "Ag₃PS₄ ends, before relaxing and in one cell of its face, in S₂, Ag₂ at 0.3 Å, PS at 1.0 Å, Ag at 1.4 Å", "Nb₃Sn ends, before relaxing and in one cell of its face, in Nb₃, Sn at 0.8 Å, Nb₃ at 1.5 Å, Sn at 2.3 Å"], "other_endings": ["in the same DFT with Nb₃Sn ending in Sn, Nb₃ at 0.8 Å, Sn at 1.5 Å, Nb₃ at 2.3 Å, which ranks 1.06 J/m² behind: electron barrier 1.11 eV, hole barrier 1.18 eV, dipole −0.82 eV and work of separation 1.85 J/m², with a bare work function of 4.17 eV for Nb₃Sn and Nb–S nearest across (its joined cell's furthest atom, of S, moved 1.69 Å; less sure, for a rearranged joined cell and the start of a reaction or of mixing)"], "bonding": "shortest distance across 2.39 Å (Nb–S, the film's atom first); contacts within 1.17 times their covalent radii and 0.7 Å of both atoms' shortest: Nb–S 18.4 per nm² at 2.39–3.01 Å, Nb–P 2.0 per nm² at 2.65–3.14 Å, Nb–Ag 16.3 per nm² at 2.82–3.18 Å, Sn–Ag 3.1 per nm² at 2.98–3.10 Å", "structure": {"cell_A": [[0.0, 7.557, 0.0], [-12.977, 0.0, 0.0], [0.0, 0.0, 51.2]], "symbols": "S S Ag Ag P S Ag S S Ag S P Ag Ag S S S S Ag Ag P S Ag S S Ag S P Ag Ag S S S S Ag Ag P S Ag S S Ag S P Ag Ag S S S S Ag Ag P S Ag S S Ag S P Ag Ag S S S S Ag Ag P S Ag S S Ag S P Ag Ag S S S S Ag Ag P S Ag S S Ag S P Ag Ag S S S S Ag Ag P S Ag S S Ag S P Ag Ag S S S S Ag Ag P S Ag S S Ag S P Ag Ag S S Sn Nb Nb Nb Sn Nb Nb Nb Sn Nb Nb Nb Sn Nb Nb Nb Sn Nb Nb Nb Sn Nb Nb Nb Sn Nb Nb Nb Sn Nb Nb Nb Sn Nb Nb Nb Sn Nb Nb Nb Sn Nb Nb Nb Sn Nb Nb Nb Sn Nb Nb Nb Sn Nb Nb Nb Sn Nb Nb Nb Sn Nb Nb Nb", "substrate_atoms": 128, "positions_from_the_learned_potential_A": [[-0.43, 2.12, 6.52], [-0.43, 5.45, 6.53], [-2.63, 1.74, 7.5], [-2.64, 5.8, 7.51], [-6.31, 3.78, 7.56], [-4.26, 3.77, 7.56], [-0.17, 0.01, 7.98], [-4.0, 7.56, 8.57], [-0.71, 3.78, 9.46], [-3.37, 3.78, 9.96], [-1.02, 7.55, 10.4], [-3.07, 7.56, 10.42], [-6.16, 2.18, 11.07], [-6.16, 5.37, 11.07], [-3.71, 1.68, 11.43], [-3.71, 5.88, 11.43], [-0.47, 2.1, 13.55], [-0.47, 5.45, 13.55], [-2.91, 1.69, 13.87], [-2.91, 5.87, 13.87], [-6.32, 3.78, 14.58], [-4.28, 3.78, 14.6], [-0.02, 0.0, 14.92], [-3.94, 0.0, 15.39], [-0.7, 3.78, 16.44], [-3.27, 3.78, 16.92], [-1.04, 0.0, 17.24], [-3.08, 0.0, 17.26], [-6.15, 2.09, 17.96], [-6.15, 5.47, 17.96], [-3.71, 1.68, 18.28], [-3.71, 5.88, 18.28], [-0.47, 2.1, 20.41], [-0.47, 5.45, 20.41], [-2.91, 1.69, 20.73], [-2.91, 5.87, 20.73], [-6.32, 3.78, 21.43], [-4.28, 3.78, 21.45], [-0.02, 0.0, 21.77], [-3.94, 0.0, 22.25], [-0.7, 3.78, 23.3], [-3.27, 3.78, 23.78], [-1.04, 0.0, 24.09], [-3.08, 0.0, 24.11], [-6.15, 2.09, 24.82], [-6.15, 5.47, 24.82], [-3.71, 1.68, 25.14], [-3.71, 5.88, 25.14], [-0.47, 2.1, 27.26], [-0.47, 5.45, 27.26], [-2.9, 1.68, 27.56], [-3.01, 6.27, 27.63], [-6.25, 3.77, 28.25], [-4.22, 3.86, 28.14], [-12.96, 0.01, 28.59], [-3.95, 0.34, 29.36], [-1.09, 3.74, 30.06], [-3.46, 4.86, 30.37], [-0.95, 7.35, 30.89], [-3.14, 7.09, 31.17], [-6.78, 1.58, 31.92], [-8.1, 4.99, 31.84], [-4.08, 2.88, 31.8], [-5.87, 6.42, 33.16], [-6.92, 2.12, 6.52], [-6.92, 5.45, 6.53], [-9.12, 1.74, 7.5], [-9.13, 5.8, 7.51], [-12.8, 3.78, 7.56], [-10.75, 3.77, 7.56], [-6.66, 0.01, 7.98], [-10.49, 7.56, 8.57], [-7.2, 3.78, 9.46], [-9.86, 3.78, 9.96], [-7.51, 7.55, 10.4], [-9.56, 7.56, 10.42], [-12.65, 2.18, 11.07], [-12.65, 5.37, 11.07], [-10.2, 1.68, 11.43], [-10.2, 5.88, 11.43], [-6.96, 2.1, 13.55], [-6.96, 5.45, 13.55], [-9.4, 1.69, 13.87], [-9.4, 5.87, 13.87], [-12.81, 3.78, 14.58], [-10.77, 3.78, 14.6], [-6.51, 0.0, 14.92], [-10.43, 0.0, 15.39], [-7.19, 3.78, 16.44], [-9.75, 3.78, 16.92], [-7.53, 0.0, 17.24], [-9.57, 0.0, 17.26], [-12.64, 2.09, 17.96], [-12.64, 5.47, 17.96], [-10.2, 1.68, 18.28], [-10.2, 5.88, 18.28], [-6.96, 2.1, 20.41], [-6.96, 5.45, 20.41], [-9.4, 1.69, 20.73], [-9.4, 5.87, 20.73], [-12.81, 3.78, 21.43], [-10.77, 3.78, 21.45], [-6.51, 0.0, 21.77], [-10.43, 0.0, 22.25], [-7.19, 3.78, 23.3], [-9.75, 3.78, 23.78], [-7.53, 0.0, 24.09], [-9.57, 0.0, 24.11], [-12.64, 2.09, 24.82], [-12.64, 5.47, 24.82], [-10.2, 1.68, 25.14], [-10.2, 5.88, 25.14], [-6.96, 2.1, 27.26], [-6.96, 5.45, 27.26], [-9.45, 2.37, 27.51], [-9.44, 5.31, 27.58], [-12.92, 3.78, 28.35], [-10.94, 3.82, 28.96], [-6.27, 7.52, 28.52], [-10.36, 0.04, 28.38], [-7.03, 3.55, 30.15], [-9.99, 2.7, 31.43], [-7.89, 7.33, 30.65], [-9.8, 0.52, 30.25], [-1.42, 1.94, 31.85], [-0.24, 5.12, 31.96], [-12.39, 2.76, 33.21], [-10.79, 6.63, 31.67], [-10.55, 6.58, 44.68], [-11.16, 1.98, 43.78], [-6.29, 0.76, 43.78], [-7.69, 5.62, 43.78], [-8.38, 2.79, 43.22], [-12.14, 0.06, 42.45], [-10.63, 4.66, 42.45], [-8.85, 7.45, 42.45], [-6.21, 6.57, 41.5], [-6.74, 1.85, 40.95], [-8.39, 4.68, 40.94], [-9.99, 1.83, 40.94], [-10.54, 6.57, 40.14], [-7.84, 7.52, 39.37], [-6.21, 4.68, 39.37], [-11.07, 3.75, 39.37], [-8.37, 2.79, 38.61], [-8.91, 5.63, 37.86], [-10.53, 0.91, 37.86], [-12.16, 5.61, 37.86], [-6.24, 6.57, 37.1], [-9.99, 3.79, 36.3], [-8.36, 0.89, 36.29], [-6.76, 3.76, 36.3], [-10.55, 6.57, 35.64], [-11.02, 1.74, 34.87], [-6.16, 0.89, 34.75], [-7.88, 5.77, 34.7], [-8.39, 2.81, 34.04], [-12.32, 7.47, 33.35], [-10.49, 4.78, 33.4], [-9.11, 0.02, 33.29], [-4.06, 2.8, 44.68], [-4.67, 5.76, 43.78], [-12.78, 4.54, 43.78], [-1.2, 1.84, 43.78], [-1.89, 6.57, 43.22], [-5.65, 3.84, 42.45], [-4.15, 0.88, 42.45], [-2.36, 3.67, 42.45], [-12.7, 2.79, 41.5], [-0.25, 5.63, 40.95], [-1.9, 0.9, 40.94], [-3.5, 5.61, 40.94], [-4.05, 2.79, 40.14], [-1.35, 3.75, 39.37], [-12.7, 0.9, 39.37], [-4.58, 7.52, 39.37], [-1.89, 6.57, 38.61], [-2.39, 1.85, 37.88], [-4.08, 4.7, 37.89], [-5.69, 1.82, 37.87], [-12.67, 2.8, 37.11], [-3.56, 0.01, 36.41], [-1.89, 4.63, 36.37], [-0.22, 0.02, 36.38], [-4.08, 2.74, 35.68], [-4.54, 5.52, 34.95], [-12.68, 4.73, 34.82], [-1.39, 1.99, 34.79], [-1.9, 6.64, 34.27], [-5.69, 3.7, 33.43], [-3.88, 0.93, 33.28], [-2.67, 3.96, 33.49]], "relaxed_positions_A": [[-0.43, 2.12, 6.52], [-0.43, 5.45, 6.53], [-2.63, 1.74, 7.5], [-2.64, 5.8, 7.51], [-6.31, 3.78, 7.56], [-4.26, 3.77, 7.56], [-0.17, 0.01, 7.98], [-4.0, 7.56, 8.57], [-0.71, 3.78, 9.46], [-3.37, 3.78, 9.96], [-1.02, 7.55, 10.4], [-3.07, 7.56, 10.42], [-6.16, 2.18, 11.07], [-6.16, 5.37, 11.07], [-3.71, 1.68, 11.43], [-3.71, 5.88, 11.43], [-0.47, 2.1, 13.55], [-0.47, 5.45, 13.55], [-2.91, 1.69, 13.87], [-2.91, 5.87, 13.87], [-6.32, 3.78, 14.58], [-4.28, 3.78, 14.6], [-0.02, 0.0, 14.92], [-3.94, 0.0, 15.39], [-0.7, 3.78, 16.44], [-3.27, 3.78, 16.92], [-1.04, 0.0, 17.24], [-3.08, 0.0, 17.26], [-6.15, 2.09, 17.96], [-6.15, 5.47, 17.96], [-3.71, 1.68, 18.28], [-3.71, 5.88, 18.28], [-0.47, 2.1, 20.41], [-0.47, 5.45, 20.41], [-2.91, 1.69, 20.73], [-2.91, 5.87, 20.73], [-6.32, 3.78, 21.43], [-4.28, 3.78, 21.45], [-0.02, 0.0, 21.77], [-3.94, 0.0, 22.25], [-0.7, 3.78, 23.3], [-3.27, 3.78, 23.78], [-1.04, 0.0, 24.09], [-3.08, 0.0, 24.11], [-6.15, 2.09, 24.82], [-6.15, 5.47, 24.82], [-3.71, 1.68, 25.14], [-3.71, 5.88, 25.14], [-0.47, 2.1, 27.26], [-0.47, 5.45, 27.26], [-2.93, 1.76, 27.57], [-2.99, 6.26, 27.6], [-6.27, 3.77, 28.27], [-4.24, 3.89, 28.24], [-12.91, -0.0, 28.62], [-3.84, 0.29, 29.36], [-1.18, 3.77, 30.0], [-3.57, 4.91, 30.54], [-0.85, 7.33, 30.96], [-3.05, 7.12, 31.23], [-6.76, 1.54, 31.97], [-8.05, 4.98, 31.89], [-4.13, 2.83, 31.75], [-5.95, 6.42, 33.22], [-6.92, 2.12, 6.52], [-6.92, 5.45, 6.53], [-9.12, 1.74, 7.5], [-9.13, 5.8, 7.51], [-12.8, 3.78, 7.56], [-10.75, 3.77, 7.56], [-6.66, 0.01, 7.98], [-10.49, 7.56, 8.57], [-7.2, 3.78, 9.46], [-9.86, 3.78, 9.96], [-7.51, 7.55, 10.4], [-9.56, 7.56, 10.42], [-12.65, 2.18, 11.07], [-12.65, 5.37, 11.07], [-10.2, 1.68, 11.43], [-10.2, 5.88, 11.43], [-6.96, 2.1, 13.55], [-6.96, 5.45, 13.55], [-9.4, 1.69, 13.87], [-9.4, 5.87, 13.87], [-12.81, 3.78, 14.58], [-10.77, 3.78, 14.6], [-6.51, 0.0, 14.92], [-10.43, 0.0, 15.39], [-7.19, 3.78, 16.44], [-9.75, 3.78, 16.92], [-7.53, 0.0, 17.24], [-9.57, 0.0, 17.26], [-12.64, 2.09, 17.96], [-12.64, 5.47, 17.96], [-10.2, 1.68, 18.28], [-10.2, 5.88, 18.28], [-6.96, 2.1, 20.41], [-6.96, 5.45, 20.41], [-9.4, 1.69, 20.73], [-9.4, 5.87, 20.73], [-12.81, 3.78, 21.43], [-10.77, 3.78, 21.45], [-6.51, 0.0, 21.77], [-10.43, 0.0, 22.25], [-7.19, 3.78, 23.3], [-9.75, 3.78, 23.78], [-7.53, 0.0, 24.09], [-9.57, 0.0, 24.11], [-12.64, 2.09, 24.82], [-12.64, 5.47, 24.82], [-10.2, 1.68, 25.14], [-10.2, 5.88, 25.14], [-6.96, 2.1, 27.26], [-6.96, 5.45, 27.26], [-9.47, 2.37, 27.54], [-9.45, 5.3, 27.61], [-12.93, 3.78, 28.35], [-10.96, 3.82, 29.01], [-6.23, 7.55, 28.54], [-10.34, 0.04, 28.37], [-7.14, 3.51, 30.13], [-9.96, 2.64, 31.57], [-7.86, 7.32, 30.64], [-9.78, 0.49, 30.27], [-1.45, 1.99, 31.81], [-0.23, 5.0, 31.94], [-12.46, 2.74, 33.24], [-10.74, 6.59, 31.68], [-10.57, 6.6, 44.7], [-11.18, 2.0, 43.8], [-6.32, 0.78, 43.8], [-7.71, 5.65, 43.8], [-8.4, 2.81, 43.24], [-12.16, 0.08, 42.46], [-10.66, 4.68, 42.47], [-8.87, 7.47, 42.47], [-6.24, 6.59, 41.52], [-6.77, 1.88, 40.96], [-8.42, 4.7, 40.96], [-10.01, 1.85, 40.96], [-10.56, 6.59, 40.16], [-7.86, 7.55, 39.39], [-6.24, 4.7, 39.39], [-11.1, 3.77, 39.39], [-8.4, 2.82, 38.63], [-8.9, 5.63, 37.9], [-10.54, 0.95, 37.89], [-12.2, 5.62, 37.89], [-6.25, 6.6, 37.13], [-10.03, 3.8, 36.33], [-8.38, 0.9, 36.33], [-6.77, 3.79, 36.34], [-10.56, 6.59, 35.69], [-11.01, 1.76, 34.88], [-6.15, 0.94, 34.8], [-7.91, 5.76, 34.76], [-8.39, 2.83, 34.1], [-12.33, 7.36, 33.35], [-10.45, 4.8, 33.43], [-9.15, 0.05, 33.31], [-4.08, 2.83, 44.7], [-4.69, 5.78, 43.8], [-12.81, 4.56, 43.8], [-1.22, 1.87, 43.8], [-1.91, 6.59, 43.24], [-5.67, 3.86, 42.46], [-4.17, 0.9, 42.47], [-2.38, 3.69, 42.47], [-12.73, 2.81, 41.52], [-0.28, 5.66, 40.96], [-1.93, 0.93, 40.96], [-3.52, 5.63, 40.96], [-4.07, 2.81, 40.16], [-1.37, 3.77, 39.39], [-12.72, 0.92, 39.39], [-4.61, 7.55, 39.39], [-1.91, 6.59, 38.63], [-2.4, 1.85, 37.91], [-4.07, 4.74, 37.91], [-5.73, 1.84, 37.91], [-12.69, 2.82, 37.12], [-3.58, 0.03, 36.44], [-1.89, 4.64, 36.38], [-0.23, 0.04, 36.4], [-4.08, 2.79, 35.72], [-4.54, 5.56, 34.97], [-12.69, 4.76, 34.83], [-1.42, 1.97, 34.8], [-1.92, 6.64, 34.3], [-5.68, 3.68, 33.47], [-3.82, 0.98, 33.34], [-2.72, 3.98, 33.46]], "largest_force_eV_per_A": 0.071}, "notes_on_the_results": {"warnings": ["The joined cell has rearranged, moving an atom of S in Ag₃PS₄ by 2.8 Å, and another search could end elsewhere.", "The crystals have begun to react or mix, and the values include that. These atoms have lost at least half of their shortest bonds to their own crystal, and are bonded to the other: 1 P of Ag₃PS₄ (from S to Nb) and 3 S of Ag₃PS₄ (from P to Nb)."]}, "run_times": ["structure search with the learned potential PET-MAD and D3 (192 atoms): 519 s on 16 vCPUs (AMD EPYC).", "r²SCAN+rVV10 potentials and edges of a bulk crystal in our DFT code (16 atoms): 18 s on 16 vCPUs (Intel Xeon).", "HSE06 band edges of a bulk crystal in our DFT code (16 atoms): 8 s on 16 vCPUs (AMD EPYC).", "r²SCAN+rVV10 relaxation of a slab in our DFT code, 5 runs (64 to 192 atoms): 76 to 1,933 s each on 16 vCPUs (AMD EPYC, Intel Xeon).", "r²SCAN+rVV10 single point of a slab in our DFT code, 2 runs (192 atoms): 452 to 484 s each on 60 vCPUs (AMD EPYC, Intel Xeon).", "r²SCAN+rVV10 single point of a slab in our DFT code, 3 runs (64 to 128 atoms): 86 to 253 s each on 16 vCPUs (Intel Xeon)."]}